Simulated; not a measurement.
{"formula": "In7S10", "space_group": "R32", "property": "lattice thermal conductivity", "of": {"temperature_K": 300}, "method": {"name": "the phonons' Boltzmann equation with three-phonon, four-phonon and isotope scattering, and wave-like tunnelling between branches, on forces from r²SCAN+rVV10", "program": "The DFT code, phono3py 4.13 and FourPhonon 1.3, with our own scripts for the force constants", "known_error": "In our test of r²SCAN near 300 K on 44 crystals that are bonded in three dimensions, it lay typically 13% above single crystals' measured values and 50% above polycrystals', and one in ten was off by a factor of 2."}, "notes": ["The conductivity is a mean over directions, for the perfect lattice as it is at 0 K, whether or not that survives to this temperature.", "The force constants were fitted to the forces in 48 randomly displaced supercells, with Born charges found by perturbation theory with r²SCAN.", "The strongest bonds set the cubic forces' share, which says little of a loosely held atom.", "The carriers' medians are weighted by the heat that each mode carries, and that of the free path needn't be the product of the other two. These medians follow whichever modes still carry the heat, so more scattering can raise them.", "Branches are counted from the lowest at each wavevector.", "The phonons' mesh has 225 wavevectors, and a listed mode's share of the heat is that of all its equivalent wavevectors together. The modes nearest Γ also stand for the longer waves that the mesh misses, so their shares, and those of the lowest frequencies, depend on the mesh. The four-phonon rates are sampled at random, so the lifetime and share of a mode that is scattered mostly that way can be far off.", "Tunnelling between branches is in the conductivity, and is left out of the shares of the heat and of the medians.", "An element's sites are numbered in the order in which the structure lists them.", "Wavevectors q are in the reciprocal axes of the conventional cell.", "The remaining notes are on the crystal's structure and ground state.", "The gap in r²SCAN+rVV10 is typically 20 to 30% too narrow, by our tests."], "structure": {"cell": {"a": 13.329, "c": 17.435}, "sites": [["In", "6c", 0, 0, 0.0782], ["In", "18f", -0.0034, 0.5718, 0.7475], ["In", "18f", 0.0937, 0.8954, 0.27], ["S", "6c", 0, 0, 0.3274], ["S", "9d", 0.3963, 0, 0], ["S", "9e", 0.8336, 0, 0.5], ["S", "18f", 0.0342, 0.5759, 0.3948], ["S", "18f", 0.0482, 0.1934, 0.1324]], "relaxed_in": "r²SCAN+rVV10", "starting_structure": "a guess, made by putting other elements into another crystal's structure, and relaxing or resizing it with learned potentials"}, "values": {"conductivity_W_per_m_K": 1.2, "conductivity_by_axis_W_per_m_K": {"a": 0.97, "b": 0.97, "c": 1.6}, "isotopically_pure_conductivity_W_per_m_K": 1.2, "conductivity_in_100_nm_grains_W_per_m_K": 0.74, "conductivity_by_axis_within_one_100_nm_grain_W_per_m_K": {"a": 0.58, "b": 0.58, "c": 1.0}, "frequency_below_which_heat_is_carried_in_100_nm_grains_cm-1": {"50%": 25, "90%": 66}, "percent_of_heat_by_the_lowest_three_branches_in_100_nm_grains": 76, "lattice_thermal_diffusivity_mm2_per_s": 0.82, "isochoric_heat_capacity_MJ_per_m3_K": 1.44, "heat_carriers": {"median_free_path_nm": 64, "median_speed_km_per_s": 1.7, "median_lifetime_ps": 33, "percent_of_heat_capacity_that_carries_half_the_heat": 0.29}, "frequency_below_which_heat_is_carried_cm-1": {"50%": 21, "90%": 43}, "percent_of_heat_by_frequency_cm-1": {"0 to 10": 7, "10 to 20": 39, "20 to 30": 35, "30 to 40": 7, "40 to 50": 3, "50 to 60": 2, "60 to 70": 1, "70 to 80": 1, "over 80": 4}, "percent_of_heat_by_branch": {"1": 30, "2": 30, "3": 26, "4": 2, "5": 2, "6": 1, "7 to 102": 9}, "modes_that_carry_the_most_heat": [{"branch": 2, "at": "q = (1/5, 0, 0)", "equivalent_wavevectors": 6, "frequency_cm-1": 11, "speed_km_per_s": 1.8, "lifetime_ps": 130, "percent_of_heat": 8.8}, {"branch": 1, "at": "q = (1/5, 0, 0)", "equivalent_wavevectors": 6, "frequency_cm-1": 10, "speed_km_per_s": 1.7, "lifetime_ps": 130, "percent_of_heat": 7.4}, {"branch": 3, "at": "q = (1/5, 0, 0)", "equivalent_wavevectors": 6, "frequency_cm-1": 16, "speed_km_per_s": 2.6, "lifetime_ps": 50, "percent_of_heat": 6.8}, {"branch": 3, "at": "q = (1/5, 0, 1/3)", "equivalent_wavevectors": 6, "frequency_cm-1": 27, "speed_km_per_s": 2.9, "lifetime_ps": 30, "percent_of_heat": 5.1}, {"branch": 3, "at": "q = (0, 0, 1/3)", "equivalent_wavevectors": 2, "frequency_cm-1": 23, "speed_km_per_s": 3.5, "lifetime_ps": 46, "percent_of_heat": 5.0}, {"branch": 1, "at": "q = (0, 1/5, 1/3)", "equivalent_wavevectors": 6, "frequency_cm-1": 14, "speed_km_per_s": 1.6, "lifetime_ps": 61, "percent_of_heat": 3.2}, {"branch": 2, "at": "q = (1/5, 0, 1/3)", "equivalent_wavevectors": 6, "frequency_cm-1": 16, "speed_km_per_s": 1.7, "lifetime_ps": 55, "percent_of_heat": 3.2}, {"branch": 3, "at": "q = (0, 1/5, 1/3)", "equivalent_wavevectors": 6, "frequency_cm-1": 27, "speed_km_per_s": 2.8, "lifetime_ps": 20, "percent_of_heat": 3.0}], "heat_capacity_weighted_anharmonic_linewidth_percent_of_frequency": 2.2, "that_linewidth_without_four_phonon_scattering_percent": 1.2, "cubic_forces_at_classical_thermal_displacements_percent_of_harmonic": 19, "four_phonon_percent_of_heat_carrying_phonons_scattering": 17, "tunnelling_percent_of_conductivity": 14}, "ground_state": {"method": "r²SCAN+rVV10", "program": "dft", "energy_above_hull_meV_per_atom": 64, "magnetic_order": "none"}, "notes_on_the_results": {"notes": ["The conductivity would be 24% higher without four-phonon scattering, and unchanged in the relaxation-time approximation.", "Our own correction for the longest sound waves, which phono3py's mesh samples poorly, gives 19% of the conductivity.", "The grains' walls are taken to scatter every phonon. The conductivity in grains includes 0.17 W/(m K) of tunnelling, which was calculated again with the walls' scattering added to the modes' widths. The values by axis within one grain include tunnelling.", "Tunnelling isn't calculated again for the mean values without four-phonon scattering and with one isotope of each element, but is held at 0.16 W/(m K).", "By the fitted force constants, the lowest optical mode at Γ is 41 cm⁻¹, moving the atoms mostly perpendicular to c, with 57% of its kinetic energy on In (49% on In2) and 43% on S (20% on S3 and 11% on S2); and the lowest mode of the waves that double the cell, at q = (1/2, 0, 1/2), is 26 cm⁻¹, with 78% of its kinetic energy on In (34% on In2 and 26% on In3) and 22% on S. Under 40 cm⁻¹ the fit can be off by tens of cm⁻¹, and can hide a weak instability. A mode can be low because its atoms are heavy, so these shares needn't show which atom is held most loosely.", "A separate calculation of its harmonic spectrum, by frozen waves, found no imaginary mode at its own wavevectors."]}, "run_times": {"this_property": ["Drawing of randomly displaced supercells: 3 s on 4 vCPUs (AMD EPYC).", "r²SCAN+rVV10 single point, 52 runs: from 20 s (136 atoms, 2 k-points) to 67 s (170 atoms, 4 k-points) on 16 vCPUs (AMD EPYC), summing to 29 min.", "r²SCAN DFPT permittivity and Born charges with their ground state (34 atoms, 3×3×3 k-mesh, further k-points of its own for the field's response): 52 s on 16 vCPUs (AMD EPYC).", "phono3py and FourPhonon, phonon Boltzmann transport with three-phonon scattering and randomly sampled four-phonon processes, after a fit of force constants to given forces (34 atoms, 225 three-phonon q-points): 7.0 min on 16 vCPUs (Intel Xeon).", "Together these used 9.8 vCPU-hours."]}}